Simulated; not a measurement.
{"formula": "Y2CuSn2", "space_group": "C2/m", "property": "magnetic ground state among collinear orders", "method": {"name": "r²SCAN", "program": "dft", "known_error": "On metals with no moment on V to Ni or in an f shell in our tests, it told rightly whether a magnet has a net moment or is an antiferromagnet in 4 of 7, gave moments to 7 of 18 that have no magnetic order, and made weak magnets' moments several times too large. Its competing phases and elements may have used any of our builds. Put on one zero, their energies agreed within 0.13 meV per atom in nine of ten, but about one magnetic run in fifty ended in another state."}, "notes": ["The moments are spins alone, and a site's is that within a sphere whose radius is about 0.4 of its atom's shortest bond.", "A label such as Y1 counts that element's sites, in the structure's order.", "The values with spin–orbit coupling rest on a further run, with no atom moved and the spins started along c. All the others leave it out.", "r²SCAN can give a metal moments that are too large, or that the real one lacks, and can choose the wrong order."], "caution": "Some of these results are doubtful; see the notes after them.", "structure": {"cell": {"a": 11.1, "b": 4.438, "c": 10.863, "beta": 117.16}, "sites": [["Y", "4i", 0.0038, 0, 0.3309], ["Y", "4i", 0.1841, 0, 0.1073], ["Cu", "4i", 0.2895, 0, 0.6579], ["Sn", "4i", 0.344, 0, 0.4329], ["Sn", "4i", 0.4716, 0, 0.1198]], "relaxed_in": "r²SCAN", "starting_structure": "a guess, made by putting other elements into a known structure and scaling its cell"}, "values": {"magnetic_order": "ferromagnetic", "kind_of_order_is_decided_in_this_method": false, "net_moment_μB_per_formula_unit": 0.51, "magnetisation_T": 0.05, "site_moments_μB": {"Y1": 0.06, "Y2": 0.14}, "spin_polarisation_at_fermi_level_percent": -16, "with_spin_orbit": {"net_spin_moment_μB_per_formula_unit": 0.46}, "without_it_on_the_same_k_points": {"net_spin_moment_μB_per_formula_unit": 0.46}, "list_of_orders": [{"order": "parallel spins", "energy_meV_per_magnetic_atom": 0}, {"order": "no moments", "energy_meV_per_magnetic_atom": 27}]}, "ground_state": {"method": "r²SCAN", "program": "dft", "energy_above_hull_meV_per_atom": 58}, "notes_on_the_results": {"notes": ["A rougher run with slight opposed spins ended close enough in energy to parallel spins that those may not be the lowest, so the kind of order isn't decided.", "By their coarse meshes of k-points, the list's energies can be several meV off.", "The polarisation is averaged over about 0.1 eV, and is negative since it favours the minority spin.", "This is the lowest state found from seven collinear starts. The list's distances and energies, per magnetic atom, are from rougher runs with fewer k-points, on the structure relaxed from parallel spins. With the two compared states relaxed and with the full k-points, the best other state lies 28 meV per magnetic atom higher. Most of the moment lies outside the spheres of the atoms that count as magnetic, so these energies aren't couplings between those atoms' spins. One rougher run, whose opposed spins are slight within the atomic spheres, ended 12.5 meV per magnetic atom above parallel spins, and isn't counted among the other states. So parallel spins may lead by less or not at all. The atoms that count as magnetic here are half of the Y."]}}